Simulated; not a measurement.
{"material": "P2/c GdTaO₄(001) on Fd-3m Si(110)", "family": "junctions of semiconductors and insulators", "design": {"substrate": "Si", "film": "GdTaO4", "fit": 1}, "method": "One abrupt interface between two stoichiometric slabs in vacuum, at 0 K, with the film strained to the substrate. Indices are on the axes of each space group's standard setting. Each crystal was relaxed beforehand in r²SCAN+rVV10 in VASP. The learned potential PET-MAD ranked its faces and endings, and with D3 chose the arrangement, and but for magnetic metals and some other magnets set the film's thinning and inner displacements and each slab's far face, which DFT holds as they are. r²SCAN+rVV10 in our DFT code (PAW, 480 eV, dipole correction) relaxed up to 6 Å on each side of the interface, and the same atoms of each slab alone, for up to three pairs of endings. The values are those of the pair with the highest work of separation less the cost of its two cuts, which is the potential's less what the bare slabs gain in DFT. Band edges are those of the unstrained bulk crystals in HSE06, plus any spin–orbit shift from r²SCAN in VASP, lined up by the atoms' potentials in each slab's middle, and followed to the interface along any field there.", "check_against_measurements": {"summary": "The valence offsets were compared with published measurements on 103 pairs, whatever face was measured, and the conduction offsets on 40, many of them derived from measured gaps. They were 0.91 and 0.93 eV off (root mean square). Half of the valence offsets were within 0.38 eV, but 19 missed by over 1 eV, and the worst by 3.9 eV. Sorted afterwards, those with a face that is said to be made neutral by a partly filled plane, or with a warning of a field, did no better than predicting no change, and those with a gap of over 6 eV were about 1.2 eV off. The work and the dipole are unchecked. About a fifth of the library was added after this comparison: most of its magnets, ordered alloys and semimetals, every crystal of over 24 atoms, and those with Pr, Nd or a noble gas.", "properties": {"valence offset": {"bar": "missed, with a mean error in a change of 0.92 eV, against a bar of 0.35 and 1.76 for predicting no change", "least_change_taken_as_resolved": "0.95 eV"}, "conduction offset": {"bar": "missed, with a mean error in a change of 0.70 eV, against a bar of 0.35 and 1.42 for predicting no change", "least_change_taken_as_resolved": "0.95 eV"}}}, "known_limit": "Where our DFT code holds a lanthanide's 4f shell in the core, it uses pslibrary's PAW files with an added f projector. That projector was set by agreement with VASP, so a repeat in VASP isn't wholly independent. Our DFT code often warns that a k-mesh, which is shifted off Γ, lacks the crystal's symmetry. For 107 bulk crystals with that warning, the HSE06 gaps were within 0.1 eV of VASP's. Its effect on the slabs is untested.", "warnings": ["The 4f electrons of Gd are held in the core, as for a trivalent atom, by pslibrary's PAW files with an added f projector that was set by agreement with VASP.", "Nothing tests how far the two crystals would react in time, or whether this interface could be grown. Other faces, endings or oxygen contents can give very different values."], "caution": "Some of these results are doubtful; see the notes after them.", "substrate": {"formula": "Si", "space_group": "Fd-3m", "lattice_lengths_A": [5.431, 5.431, 5.431], "face": "(110)", "cells_in_the_ending": 1, "outer_planes_before_relaxing": "Si₂, Si₂ at 1.9 Å", "hse06_gap_eV": 1.12, "r2scan_rvv10_gap_without_spin_orbit_coupling_eV": 0.72, "spin_orbit_coupling_included": false, "bare_ionisation_energy_eV": 5.52, "bare_electron_affinity_eV": 4.41}, "film": {"formula": "GdTaO4", "space_group": "P2/c", "lattice_lengths_A": [5.141, 5.462, 5.326], "face": "(001)", "cells_in_the_ending": 1, "outer_planes_before_relaxing": "O, O at 0.5 Å, GdTa at 1.3 Å, O at 2.1 Å (the cut goes through a plane of O₂, and leaves it partly filled, with O)", "on_the_relaxed_bare_face": "each element's outermost atom lies at a depth of 0.0 Å for O, 1.0 Å for Gd and 1.1 Å for Ta", "note": "The lattice lengths are the unstrained crystal's, and the bare levels the strained film's.", "hse06_gap_eV": 5.6, "r2scan_rvv10_gap_without_spin_orbit_coupling_eV": 4.54, "spin_orbit_coupling_included": true, "bare_ionisation_energy_eV": 8.44, "bare_electron_affinity_eV": 2.84}, "fit": "3 cells of GdTaO₄(001) on 4 of Si(110), with [010] along [001], in 83.4 Å² and 230 atoms; the film is strained by −0.4% and −0.6% in the plane and +0.4% along its normal", "values": {"valence_offset_eV": -3.47, "conduction_offset_eV": 1.01, "work_of_separation_J_per_m2": 1.21, "shortest_distance_across_A": 1.69, "interface_dipole_eV": -0.55, "alignment": "straddling (type I), with the lower conduction edge in Si and the higher valence edge in Si"}, "standard_errors": {}, "definitions": {"valence_offset_eV": "The film's valence edge less the substrate's.", "conduction_offset_eV": "The film's conduction edge less the substrate's.", "work_of_separation_J_per_m2": "The energy to part the interface into two relaxed slabs, with the film still strained.", "shortest_distance_across_A": "The shortest distance between an atom of the substrate and one of the film.", "interface_dipole_eV": "How far joining raises the film's levels against the substrate's, from where a common vacuum level puts them."}, "search": ["the learned potential PET-MAD, with D3's dispersion, relaxed 32 placings, and has a work of separation of 1.43 J/m² for this one", "Si ends, before relaxing and in one cell of its face, in Si₂, Si₂ at 1.9 Å", "GdTaO₄ ends, before relaxing and in one cell of its face, in O, O at 0.5 Å, GdTa at 1.3 Å, O at 2.1 Å (the cut goes through a plane of O₂, and leaves it partly filled, with O)", "the far face of Si, away from the interface, is capped with hydrogen, which the count of atoms includes", "the potential has no spin, and was given Y in place of Gd"], "other_endings": [], "bonding": "shortest distance across 1.69 Å (O–Si, the film's atom first); contacts within 1.17 times their covalent radii and 0.7 Å of both atoms' shortest: O–Si 6.0 per nm² at 1.69–1.74 Å, Ta–Si 3.6 per nm² at 2.66–2.94 Å, Gd–Si 2.4 per nm² at 3.09–3.52 Å", "structure": {"cell_A": [[0.0, 5.431, 0.0], [-15.361, 0.0, 0.0], [0.0, 0.0, 56.0]], "symbols": "Si Si Si Si Si Si Si Si Si Si Si Si Si Si Si Si Si Si Si Si Si Si Si Si H H Si Si Si Si Si Si Si Si Si Si Si Si Si Si Si Si Si Si Si Si Si Si Si Si H H Si Si Si Si Si Si Si Si Si Si Si Si Si Si Si Si Si Si Si Si Si Si Si Si H H Si Si Si Si Si Si Si Si Si Si Si Si Si Si Si Si Si Si Si Si Si Si Si Si H H O O Gd Ta O O O O Gd Ta O O O O Gd Ta O O O O Gd Ta O O O O Gd Ta O O O O Gd Ta O O O O Gd Ta O O O O Gd Ta O O O O Gd Ta O O O O Gd Ta O O O O Gd Ta O O O O Gd Ta O O O O Gd Ta O O O O Gd Ta O O O O Gd Ta O O O O Gd Ta O O O O Gd Ta O O O O Gd Ta O O O O Gd Ta O O O O Gd Ta O O O O Gd Ta O O", "substrate_atoms": 104, "positions_from_the_learned_potential_A": [[-11.51, 1.35, 8.37], [-9.59, 0.02, 8.37], [-9.59, 4.08, 10.27], [-11.52, 2.72, 10.27], [-11.52, 1.36, 12.19], [-9.6, 0.0, 12.19], [-9.6, 4.07, 14.1], [-11.52, 2.72, 14.1], [-11.52, 1.36, 16.02], [-9.6, 0.0, 16.02], [-9.6, 4.07, 17.94], [-11.52, 2.72, 17.94], [-11.52, 1.36, 19.86], [-9.6, 0.0, 19.86], [-9.6, 4.07, 21.78], [-11.52, 2.72, 21.78], [-11.52, 1.36, 23.7], [-9.6, 0.0, 23.7], [-9.59, 4.06, 25.62], [-11.51, 2.72, 25.62], [-11.49, 1.38, 27.55], [-9.58, 0.04, 27.5], [-9.4, 4.09, 29.35], [-11.48, 2.9, 29.34], [-11.51, 2.22, 7.16], [-9.59, 4.58, 7.16], [-7.67, 1.35, 8.37], [-5.75, 0.02, 8.37], [-5.75, 4.08, 10.27], [-7.67, 2.72, 10.27], [-7.68, 1.36, 12.19], [-5.76, 0.0, 12.19], [-5.76, 4.07, 14.1], [-7.68, 2.72, 14.1], [-7.68, 1.36, 16.02], [-5.76, 0.0, 16.02], [-5.76, 4.07, 17.94], [-7.68, 2.72, 17.94], [-7.68, 1.36, 19.86], [-5.76, 0.0, 19.86], [-5.76, 4.07, 21.78], [-7.68, 2.72, 21.78], [-7.68, 1.36, 23.7], [-5.76, 0.0, 23.7], [-5.75, 4.07, 25.62], [-7.66, 2.71, 25.62], [-7.61, 1.24, 27.45], [-5.74, 5.31, 27.62], [-5.76, 4.04, 29.66], [-7.6, 2.63, 29.29], [-7.67, 2.22, 7.16], [-5.75, 4.58, 7.16], [-3.83, 1.35, 8.37], [-1.91, 0.02, 8.37], [-1.91, 4.08, 10.27], [-3.83, 2.72, 10.27], [-3.84, 1.36, 12.19], [-1.92, 0.0, 12.19], [-1.92, 4.07, 14.1], [-3.84, 2.72, 14.1], [-3.84, 1.36, 16.02], [-1.92, 0.0, 16.02], [-1.92, 4.07, 17.94], [-3.84, 2.72, 17.94], [-3.84, 1.36, 19.86], [-1.92, 0.0, 19.86], [-1.92, 4.07, 21.78], [-3.84, 2.72, 21.78], [-3.84, 1.36, 23.7], [-1.92, 0.0, 23.7], [-1.96, 4.07, 25.6], [-3.87, 2.69, 25.63], [-3.92, 1.38, 27.59], [-2.01, 0.08, 27.44], [-1.97, 4.09, 29.23], [-3.84, 2.62, 29.58], [-3.83, 2.22, 7.16], [-1.91, 4.58, 7.16], [-15.35, 1.35, 8.37], [-13.43, 0.02, 8.37], [-13.43, 4.08, 10.27], [-15.36, 2.72, 10.27], [-15.36, 1.36, 12.19], [-13.44, 0.0, 12.19], [-13.44, 4.07, 14.1], [0.0, 2.72, 14.1], [0.0, 1.36, 16.02], [-13.44, 0.0, 16.02], [-13.44, 4.07, 17.94], [0.0, 2.72, 17.94], [0.0, 1.36, 19.86], [-13.44, 0.0, 19.86], [-13.44, 4.07, 21.78], [-15.36, 2.72, 21.78], [-15.36, 1.36, 23.7], [-13.44, 0.0, 23.7], [-13.43, 4.07, 25.61], [-0.02, 2.75, 25.59], [-0.03, 1.31, 27.42], [-13.44, 0.07, 27.48], [-13.51, 4.05, 29.28], [-0.15, 2.77, 29.2], [-15.35, 2.22, 7.16], [-13.43, 4.58, 7.16], [-14.97, 2.31, 48.84], [-2.72, 4.71, 48.66], [-1.23, 0.88, 47.75], [-3.82, 3.51, 47.79], [-0.01, 4.65, 47.04], [-2.5, 2.55, 46.71], [-15.2, 2.04, 46.23], [-2.43, 5.42, 45.97], [-1.04, 3.74, 45.15], [-3.62, 1.21, 45.14], [-15.0, 5.41, 44.34], [-2.27, 1.99, 43.93], [-14.89, 2.59, 43.72], [-2.11, 4.57, 43.28], [-0.75, 0.88, 42.51], [-3.31, 3.36, 42.51], [-14.74, 4.58, 41.73], [-1.96, 2.64, 41.24], [-4.34, 1.98, 41.13], [-1.8, 0.05, 40.63], [-0.44, 3.75, 39.85], [-3.0, 1.27, 39.85], [-4.19, 0.05, 39.08], [-1.66, 1.98, 38.58], [-4.03, 2.64, 38.47], [-1.5, 4.57, 37.97], [-0.13, 0.88, 37.2], [-2.69, 3.36, 37.2], [-3.88, 4.58, 36.42], [-1.35, 2.59, 35.93], [-3.74, 2.04, 35.81], [-1.19, 0.02, 35.26], [-15.27, 3.68, 34.59], [-2.43, 1.27, 34.56], [-3.71, 0.11, 33.93], [-1.11, 1.97, 33.28], [-3.47, 2.58, 33.08], [-0.72, 4.44, 32.61], [-14.99, 0.75, 32.04], [-2.11, 3.41, 31.78], [-3.22, 4.84, 31.62], [-0.5, 2.21, 30.75], [-4.73, 2.31, 48.84], [-7.84, 4.71, 48.66], [-6.35, 0.88, 47.75], [-8.94, 3.51, 47.79], [-5.13, 4.65, 47.04], [-7.62, 2.55, 46.71], [-4.96, 2.04, 46.23], [-7.56, 5.42, 45.97], [-6.16, 3.74, 45.15], [-8.74, 1.21, 45.14], [-4.76, 5.41, 44.34], [-7.39, 1.99, 43.93], [-4.65, 2.59, 43.72], [-7.23, 4.57, 43.28], [-5.87, 0.88, 42.51], [-8.43, 3.36, 42.51], [-4.5, 4.58, 41.73], [-7.09, 2.64, 41.24], [-9.46, 1.98, 41.13], [-6.93, 0.05, 40.63], [-5.56, 3.75, 39.85], [-8.12, 1.27, 39.85], [-9.31, 0.05, 39.08], [-6.78, 1.98, 38.58], [-9.15, 2.64, 38.47], [-6.62, 4.57, 37.97], [-5.25, 0.88, 37.2], [-7.81, 3.36, 37.2], [-9.0, 4.58, 36.42], [-6.51, 2.66, 35.87], [-8.86, 1.93, 35.74], [-6.36, 0.09, 35.33], [-4.94, 3.77, 34.55], [-7.47, 1.3, 34.49], [-8.52, 5.4, 33.49], [-6.3, 2.22, 33.2], [-8.72, 2.71, 33.2], [-6.09, 4.78, 32.78], [-4.69, 0.92, 32.01], [-7.48, 3.78, 32.06], [-8.89, 4.69, 30.9], [-7.91, 2.09, 30.89], [-9.85, 2.31, 48.84], [-12.96, 4.71, 48.66], [-11.47, 0.88, 47.75], [-14.06, 3.51, 47.79], [-10.25, 4.65, 47.04], [-12.74, 2.55, 46.71], [-10.08, 2.04, 46.23], [-12.68, 5.42, 45.97], [-11.28, 3.74, 45.15], [-13.86, 1.21, 45.14], [-9.88, 5.41, 44.34], [-12.51, 1.99, 43.93], [-9.77, 2.59, 43.72], [-12.35, 4.57, 43.28], [-10.99, 0.88, 42.51], [-13.55, 3.36, 42.51], [-9.62, 4.58, 41.73], [-12.21, 2.64, 41.24], [-14.58, 1.98, 41.13], [-12.05, 0.05, 40.63], [-10.68, 3.75, 39.85], [-13.24, 1.27, 39.85], [-14.43, 0.05, 39.08], [-11.9, 1.98, 38.58], [-14.27, 2.64, 38.47], [-11.74, 4.57, 37.97], [-10.37, 0.88, 37.2], [-12.93, 3.36, 37.2], [-14.12, 4.58, 36.42], [-11.61, 2.58, 35.94], [-13.98, 1.92, 35.75], [-11.43, 0.03, 35.33], [-10.05, 3.78, 34.64], [-12.62, 1.23, 34.58], [-13.52, 5.16, 33.59], [-11.35, 2.2, 33.45], [-13.78, 2.42, 33.14], [-11.04, 4.76, 32.67], [-9.79, 1.12, 31.97], [-12.48, 3.66, 32.32], [-13.46, 4.65, 30.92], [-11.66, 2.4, 30.98]], "relaxed_positions_A": [[-11.51, 1.35, 8.37], [-9.59, 0.02, 8.37], [-9.59, 4.08, 10.27], [-11.52, 2.72, 10.27], [-11.52, 1.36, 12.19], [-9.6, 0.0, 12.19], [-9.6, 4.07, 14.1], [-11.52, 2.72, 14.1], [-11.52, 1.36, 16.02], [-9.6, 0.0, 16.02], [-9.6, 4.07, 17.94], [-11.52, 2.72, 17.94], [-11.52, 1.36, 19.86], [-9.6, 0.0, 19.86], [-9.6, 4.07, 21.78], [-11.52, 2.72, 21.78], [-11.52, 1.36, 23.7], [-9.6, 0.0, 23.7], [-9.6, 4.05, 25.63], [-11.51, 2.7, 25.63], [-11.49, 1.39, 27.6], [-9.6, 0.01, 27.55], [-9.37, 4.02, 29.39], [-11.48, 2.89, 29.45], [-11.51, 2.22, 7.16], [-9.59, 4.58, 7.16], [-7.67, 1.35, 8.37], [-5.75, 0.02, 8.37], [-5.75, 4.08, 10.27], [-7.67, 2.72, 10.27], [-7.68, 1.36, 12.19], [-5.76, 0.0, 12.19], [-5.76, 4.07, 14.1], [-7.68, 2.72, 14.1], [-7.68, 1.36, 16.02], [-5.76, 0.0, 16.02], [-5.76, 4.07, 17.94], [-7.68, 2.72, 17.94], [-7.68, 1.36, 19.86], [-5.76, 0.0, 19.86], [-5.76, 4.07, 21.78], [-7.68, 2.72, 21.78], [-7.68, 1.36, 23.7], [-5.76, 0.0, 23.7], [-5.74, 4.07, 25.62], [-7.66, 2.71, 25.62], [-7.61, 1.2, 27.42], [-5.72, 5.31, 27.62], [-5.72, 3.99, 29.62], [-7.55, 2.58, 29.24], [-7.67, 2.22, 7.16], [-5.75, 4.58, 7.16], [-3.83, 1.35, 8.37], [-1.91, 0.02, 8.37], [-1.91, 4.08, 10.27], [-3.83, 2.72, 10.27], [-3.84, 1.36, 12.19], [-1.92, 0.0, 12.19], [-1.92, 4.07, 14.1], [-3.84, 2.72, 14.1], [-3.84, 1.36, 16.02], [-1.92, 0.0, 16.02], [-1.92, 4.07, 17.94], [-3.84, 2.72, 17.94], [-3.84, 1.36, 19.86], [-1.92, 0.0, 19.86], [-1.92, 4.07, 21.78], [-3.84, 2.72, 21.78], [-3.84, 1.36, 23.7], [-1.92, 0.0, 23.7], [-1.95, 4.06, 25.6], [-3.86, 2.7, 25.62], [-3.9, 1.39, 27.57], [-1.99, 0.09, 27.43], [-1.97, 4.16, 29.25], [-3.77, 2.63, 29.55], [-3.83, 2.22, 7.16], [-1.91, 4.58, 7.16], [-15.35, 1.35, 8.37], [-13.43, 0.02, 8.37], [-13.43, 4.08, 10.27], [-15.36, 2.72, 10.27], [-15.36, 1.36, 12.19], [-13.44, 0.0, 12.19], [-13.44, 4.07, 14.1], [0.0, 2.72, 14.1], [0.0, 1.36, 16.02], [-13.44, 0.0, 16.02], [-13.44, 4.07, 17.94], [0.0, 2.72, 17.94], [0.0, 1.36, 19.86], [-13.44, 0.0, 19.86], [-13.44, 4.07, 21.78], [-15.36, 2.72, 21.78], [-15.36, 1.36, 23.7], [-13.44, 0.0, 23.7], [-13.42, 4.07, 25.63], [0.0, 2.74, 25.61], [-0.01, 1.32, 27.47], [-13.43, 0.04, 27.53], [-13.51, 4.05, 29.38], [-0.16, 2.8, 29.23], [-15.35, 2.22, 7.16], [-13.43, 4.58, 7.16], [-15.01, 2.38, 48.89], [-2.75, 4.78, 48.71], [-1.26, 0.96, 47.79], [-3.86, 3.58, 47.84], [-0.05, 4.72, 47.08], [-2.53, 2.62, 46.75], [-15.24, 2.11, 46.28], [-2.47, 5.5, 46.01], [-1.08, 3.81, 45.19], [-3.66, 1.28, 45.19], [-15.04, 5.48, 44.38], [-2.31, 2.06, 43.97], [-14.92, 2.66, 43.76], [-2.15, 4.65, 43.33], [-0.78, 0.95, 42.56], [-3.34, 3.43, 42.55], [-14.77, 4.65, 41.78], [-2.0, 2.72, 41.28], [-4.37, 2.05, 41.17], [-1.84, 0.12, 40.67], [-0.47, 3.82, 39.9], [-3.03, 1.34, 39.9], [-4.23, 0.12, 39.12], [-1.7, 2.05, 38.62], [-4.07, 2.71, 38.52], [-1.53, 4.65, 38.02], [-0.17, 0.95, 37.24], [-2.73, 3.43, 37.24], [-3.92, 4.65, 36.46], [-1.39, 2.68, 35.99], [-3.76, 2.1, 35.86], [-1.24, 0.08, 35.33], [-15.23, 3.73, 34.6], [-2.44, 1.33, 34.58], [-3.72, 0.17, 33.93], [-1.12, 2.01, 33.33], [-3.48, 2.63, 33.09], [-0.8, 4.54, 32.68], [-14.95, 0.78, 32.01], [-2.1, 3.47, 31.81], [-3.28, 4.84, 31.58], [-0.62, 2.24, 30.75], [-4.77, 2.38, 48.89], [-7.87, 4.78, 48.71], [-6.39, 0.96, 47.79], [-8.98, 3.58, 47.84], [-5.17, 4.72, 47.08], [-7.65, 2.62, 46.75], [-5.0, 2.11, 46.28], [-7.59, 5.5, 46.01], [-6.2, 3.81, 45.19], [-8.78, 1.28, 45.19], [-4.8, 5.48, 44.38], [-7.43, 2.06, 43.97], [-4.68, 2.66, 43.76], [-7.27, 4.65, 43.33], [-5.9, 0.95, 42.56], [-8.46, 3.43, 42.55], [-4.53, 4.65, 41.78], [-7.12, 2.72, 41.28], [-9.49, 2.05, 41.17], [-6.96, 0.12, 40.67], [-5.6, 3.82, 39.9], [-8.15, 1.34, 39.9], [-9.35, 0.12, 39.12], [-6.82, 2.05, 38.62], [-9.19, 2.71, 38.52], [-6.65, 4.65, 38.02], [-5.29, 0.95, 37.24], [-7.85, 3.43, 37.24], [-9.04, 4.65, 36.46], [-6.51, 2.75, 35.96], [-8.86, 2.05, 35.84], [-6.38, 0.17, 35.35], [-4.97, 3.83, 34.56], [-7.53, 1.39, 34.56], [-8.67, 5.59, 33.72], [-6.27, 2.24, 33.27], [-8.66, 2.78, 33.18], [-6.17, 4.84, 32.76], [-4.72, 0.98, 31.98], [-7.34, 3.65, 31.97], [-8.81, 4.61, 30.92], [-7.75, 1.94, 30.83], [-9.89, 2.38, 48.89], [-12.99, 4.78, 48.71], [-11.51, 0.96, 47.79], [-14.1, 3.58, 47.84], [-10.29, 4.72, 47.08], [-12.77, 2.62, 46.75], [-10.12, 2.11, 46.28], [-12.71, 5.5, 46.01], [-11.32, 3.81, 45.19], [-13.9, 1.28, 45.19], [-9.92, 5.48, 44.38], [-12.55, 2.06, 43.97], [-9.8, 2.66, 43.76], [-12.39, 4.65, 43.33], [-11.02, 0.95, 42.56], [-13.59, 3.43, 42.55], [-9.65, 4.65, 41.78], [-12.24, 2.72, 41.28], [-14.61, 2.05, 41.17], [-12.08, 0.12, 40.67], [-10.72, 3.82, 39.9], [-13.27, 1.34, 39.9], [-14.47, 0.12, 39.12], [-11.94, 2.05, 38.62], [-14.31, 2.71, 38.52], [-11.77, 4.65, 38.02], [-10.41, 0.95, 37.24], [-12.97, 3.43, 37.24], [-14.16, 4.65, 36.46], [-11.63, 2.66, 36.03], [-14.01, 2.02, 35.81], [-11.48, 0.1, 35.39], [-10.12, 3.87, 34.62], [-12.64, 1.33, 34.57], [-13.51, 5.23, 33.64], [-11.29, 2.14, 33.45], [-13.84, 2.45, 33.09], [-10.98, 4.76, 32.6], [-9.75, 1.11, 31.94], [-12.45, 3.66, 32.37], [-13.53, 4.73, 30.94], [-11.61, 2.24, 31.0]], "largest_force_eV_per_A": 0.077}, "notes_on_the_results": {"warnings": ["Alone, the slab of Si has states deep in its gap, as a face that isn't fully reconstructed does. Its bare levels, the dipole and the work may therefore be far from a real surface's, and so may the line-up where the crystals hardly bond.", "GdTaO₄'s bare levels, and so the dipole, are those of its partly filled plane, and may be far from a real surface's. So may the line-up, where the crystals hardly bond.", "The joined cell has next to no gap in r²SCAN, so the offsets depend on how the states there are filled.", "The joined cell has rearranged, moving an atom of O in GdTaO₄ by 2.0 Å, and another search could end elsewhere."]}, "run_times": ["structure search with the learned potential PET-MAD and D3 (230 atoms): 604 s on 16 vCPUs (AMD EPYC).", "r²SCAN+rVV10 potentials and edges of a bulk crystal in our DFT code (2 atoms): 5 s on 16 vCPUs (Intel Xeon).", "HSE06 band edges of a bulk crystal in our DFT code (2 atoms): 6 s on 16 vCPUs (Intel Xeon).", "r²SCAN+rVV10 potentials and edges of a bulk crystal in our DFT code (12 atoms): 5 s on 16 vCPUs (AMD EPYC).", "HSE06 band edges of a bulk crystal in our DFT code (12 atoms): 31 s on 16 vCPUs (AMD EPYC).", "r²SCAN+rVV10 relaxation of a slab in our DFT code, 3 runs (126 to 230 atoms): 508 to 6,185 s each on 16 vCPUs (AMD EPYC).", "r²SCAN+rVV10 single point of a slab in our DFT code, 2 runs (126 to 230 atoms): 140 to 2,074 s each on 16 vCPUs (AMD EPYC).", "r²SCAN+rVV10 relaxation of a slab in our DFT code (104 atoms): 109 s on 16 vCPUs (AMD EPYC).", "r²SCAN+rVV10 single point of a slab in our DFT code (104 atoms): 34 s on 16 vCPUs (AMD EPYC)."]}